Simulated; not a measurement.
{"series": "Adsorption of ZrCp(NMe2)3 on hydroxylated HfO₂", "what_changes": "its form and face", "about": "These values are gathered from the members' own records, and the series may have further members that aren't given here. A pair of members is compared in the methods that have both. The methods disagree on it if two put it in opposite orders, each by more than any stated margin, and it's otherwise too close to tell if one is within that margin. Signs are counted likewise. A percentage is null where the mean size is within the margin. Agreement between methods doesn't show that they're right.", "quantities": [{"quantity": "adsorption energy, in eV", "methods_and_checks": ["Plane-wave PAW DFT, with one adsorbate in a periodic slab's cell. A learned potential proposed the poses, r²SCAN+rVV10 relaxed the best, and the other functionals took its lowest structure, which they relaxed again on metals and left as it was elsewhere, so another form may be lower in them. Each value is for the lowest structure found in which the adsorbate stays whole, counted from the clean slab and the free adsorbate, and is negative for binding. A member that reacted in every start, or in effect in its lowest structure, is missing. Reactions weren't searched for and no barrier was calculated, so a member with no remark on a lower product may be only metastable too. Members can also differ in their cell, as each one's coverage shows, and unlike surfaces in their slab's thickness and in how fully they're ended."], "members": [{"member": "hydroxylated monoclinic HfO₂(-111), with 2.3 terminal OH and 2.3 bridging OH per nm²", "note": "0.8 per nm²; N bonded to the surface's Hf at 2.41 Å, hydrogen-bonded; its class is unchecked against measurements", "r²SCAN+rVV10": -1.59, "rev-vdW-DF2": -1.15, "RPBE-D3": -1.33, "HSE06-D3": -1.72, "ωB97M-V": -1.71}, {"member": "hydroxylated monoclinic HfO₂(001), with 7.6 bridging OH per nm²", "note": "0.9 per nm²; Zr bonded to the surface's O at 2.21 Å, hydrogen-bonded; the search also met a lower product of a reaction, at -2.04 eV in r²SCAN+rVV10; its class is unchecked against measurements", "r²SCAN+rVV10": -1.46, "rev-vdW-DF2": -0.98, "RPBE-D3": -1.02, "HSE06-D3": -1.6, "ωB97M-V": -1.61}, {"member": "amorphous HfO₂ with 6.7 OH per nm²", "note": "0.8 per nm²; Zr bonded to the surface's O at 2.14 Å, with 1 Hf–O bond of the slab opened; its class is unchecked against measurements", "r²SCAN+rVV10": -1.68, "rev-vdW-DF2": -1.37, "RPBE-D3": -1.36, "HSE06-D3": -1.65, "ωB97M-V": -1.76}], "agreement": {"margin": 0.05, "all methods": {"on_each_member's_sign": {"agree": 3, "disagree": 0}, "on_each_pair's_order": {"agree": 1, "disagree": 1, "too_close_to_tell": 1}}, "rev-vdW-DF2 against r²SCAN+rVV10": {"on_each_member's_sign": {"agree": 3, "disagree": 0}, "on_each_pair's_order": {"agree": 3, "disagree": 0}, "mean_difference": 0.41, "mean_absolute_difference_as_percent_of_the_mean_size": 26.0, "mean_absolute_difference_in_changes_between_members_as_percent_of_their_mean_size": 77.3}, "RPBE-D3 against r²SCAN+rVV10": {"on_each_member's_sign": {"agree": 3, "disagree": 0}, "on_each_pair's_order": {"agree": 2, "disagree": 0, "too_close_to_tell": 1}, "mean_difference": 0.34, "mean_absolute_difference_as_percent_of_the_mean_size": 21.6, "mean_absolute_difference_in_changes_between_members_as_percent_of_their_mean_size": 81.8}, "HSE06-D3 against r²SCAN+rVV10": {"on_each_member's_sign": {"agree": 3, "disagree": 0}, "on_each_pair's_order": {"agree": 1, "disagree": 1, "too_close_to_tell": 1}, "mean_difference": -0.08, "mean_absolute_difference_as_percent_of_the_mean_size": 6.3, "mean_absolute_difference_in_changes_between_members_as_percent_of_their_mean_size": 77.3}, "ωB97M-V against r²SCAN+rVV10": {"on_each_member's_sign": {"agree": 3, "disagree": 0}, "on_each_pair's_order": {"agree": 2, "disagree": 0, "too_close_to_tell": 1}, "mean_difference": -0.117, "mean_absolute_difference_as_percent_of_the_mean_size": 7.4, "mean_absolute_difference_in_changes_between_members_as_percent_of_their_mean_size": 31.8}}}]}